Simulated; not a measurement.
{"property": "cleavage with guests", "host": "Ir", "host_structure": "fcc", "plane": "(1 1 1)", "guest": "Pt on Ir sites", "coverage": "3.91 per nm², which is 1 in 4 of the plane's own cells", "series": ["The cleavage of fcc Ir on (1 1 1), with guests on Ir sites, 1 in 4 cells", "The cleavage of fcc Ir on (1 1 1), with Pt on Ir sites"], "definition": "The guests lie in an ordered sheet at the cut. The work of separation is the energy to part the crystal at a cut, per unit area, and so is the sum of the two new faces' energies. The rigid one moves the two sides apart with no atom relaxed, and the traction is its slope with the opening. The relaxed work's change for each guest is the guest's energy on the new face less that in the crystal, which is the segregation energy in Rice and Wang's theory of embrittlement. A negative one weakens the crystal. The number of guests is fixed, as in a fast fracture, and every cell is neutral. The relaxed work takes them from their lowest form in the crystal to their lowest on a face, and the rigid one parts the crystal as it has relaxed around them. The rigid values are those of one cut. The cut one layer further along, or one that leaves the guests on the other half, can be weaker. Other defects of the same atoms in the crystal, such as an interstitial guest beside a vacancy, weren't searched, and may be lower. The z axis is the plane's normal, so a slab's upper face is (1 1 1).", "method": "r²SCAN in VASP 6.6.1 (a patched build), on 28 sites that are 15.5 Å thick, in a cell of 5.44 × 5.44 Å at 60°, with about 12.5 Å of vacuum once they're apart. The learned potential PET-MAD ranked the plane's cuts, of which r²SCAN's lowest was taken, and searched the clean faces for a reconstruction in this cell. It then relaxed the guest from the faces' outermost Ir sites, and from each sort of Ir site in the crystal, in 22 relaxations. r²SCAN relaxed the lowest forms, and every value and structure here is DFT's. In the crystal the plane's lattice and the cell's lean were held, and its height relaxed on the coarser mesh, so the traction at no opening isn't quite zero. Moments were tried with the guest in the crystal and on a face. In the guest's relaxations, the host's own atoms were given moments only on a face whose clean form has some. Proposed forms in which a layer peels off, or a whole dense plane of a clean face slides onto other sites, were left out, since in a metastable crystal they begin another phase. The slab's middle, with 4 of its atoms, was held as in the crystal. The rest was relaxed on 25 k-points, and the energy is on 75 k-points, with Methfessel–Paxton smearing of 0.16 eV and, where its faces differ, a dipole correction. A relaxation had that only if the slab has a gap and its two vacuum levels differ by over 1 eV. The closed cell has the same points in the plane, and its cut was opened by lengthening its third vector, with fewer points along that as it opens, which can move the curve's tail by up to 3% of the work. All values are from plane waves to 600 eV and the PAW datasets Ir_sv_GW and Pt_sv_GW. Stresses were corrected for the basis's Pulay stress. Moments, parallel on each face, were tried on any d elements among the atoms that lose bonds. A magnetic state is given if it's over 4 meV lower, so where moments are just setting in, a traction can be too high by a few per cent of the peak. PBEsol, RPBE and r²SCAN+rVV10 repeated the key energies, and the traction at r²SCAN's peak, as single points on its structures, strained to their own lattices, but for r²SCAN+rVV10, which is on r²SCAN's. The other functionals had the starting moments of r²SCAN's magnetic states, and tried no others. Bader's charges are from critic2. Neighbours are listed out to 3.32 Å, or to 1.22 times the nearest one's distance if that is more, and gaps are those on the k-mesh. There is no spin–orbit coupling, zero-point motion or temperature.", "known_errors": "On the cases calculated so far, the main method missed its check against published measurements, most of them taken from abstracts or at second hand: against solutes' measured enthalpies of segregation to elements' surfaces, the sign was right in 63 of 69. The size was off by 85% (0.33 eV) at the median of 30, and typically 1.7 times the measured one, and the order was right in 87% of the pairs whose measurements differ by over 30%. In a few tests, a finer k-mesh, a thicker slab or single points in a second code, our DFT code, moved a guest's change in the relaxed work by about 0.01 eV, or under 1% of its cell's work. A harder search of 9 random cases moved none by over 0.01 eV. Those forms are included, but a face, or a guest on a site, may have a lower one too. The changes in the rigid work and the traction depend far more on the guest's form, and on how it lies to the cut: with N in AlN, two equally low forms give the first as 0.0 and −1.0 eV. ", "change_in_the_relaxed_work_eV_per_guest": {"r2SCAN": -0.59, "PBEsol": -0.56, "RPBE": -0.56, "r2SCAN+rVV10": -0.6}, "agreement_on_that_change": "The methods agree on the sign. They span 0.04 eV, or 7% of their mean size.", "change_in_the_relaxed_work_percent": {"r2SCAN": -7.3, "PBEsol": -6.6, "RPBE": -8.3, "r2SCAN+rVV10": -6.3}, "change_in_the_rigid_work_eV_per_guest": {"r2SCAN": -0.55, "PBEsol": -0.52, "RPBE": -0.52, "r2SCAN+rVV10": -0.56}, "change_in_the_peak_traction_percent": {"r2SCAN": -7.4, "PBEsol": -6.2, "RPBE": -7.5, "r2SCAN+rVV10": -6.9}, "agreement_on_the_traction's_change": "The methods agree on the sign. They span 1.3 percentage points, or 19% of their mean size.", "relaxed_work_of_separation_J_per_m2": {"with_guests": {"r2SCAN": 4.67, "PBEsol": 4.98, "RPBE": 3.81, "r2SCAN+rVV10": 5.52}, "clean": {"r2SCAN": 5.04, "PBEsol": 5.33, "RPBE": 4.15, "r2SCAN+rVV10": 5.9}}, "peak_traction_GPa": {"with_guests": {"r2SCAN": 39.3, "PBEsol": 41.9, "RPBE": 34.5, "r2SCAN+rVV10": 42.0}, "clean": {"r2SCAN": 42.5, "PBEsol": 44.7, "RPBE": 37.3, "r2SCAN+rVV10": 45.1}}, "cut": {"bonds_broken_in_the_cell": "12 Ir–Ir of 2.72 Å", "outermost_atoms": "4 Ir on both faces", "gap_between_its_atomic_planes_ang": 2.22}, "perfect_crystal_r2SCAN": {"space_group": "Fm-3m (225)", "conventional_cell_to_which_the_indices_refer": {"a_ang": 3.843}, "atoms": [{"element": "Ir", "neighbours_ang": "12 Ir at 2.718", "bader_charge_e": 0.0}]}, "guest_in_the_crystal_r2SCAN": {"distance_from_the_cut's_middle_ang": 1.13, "neighbours_ang": "6 Ir at 2.718, 6 Ir at 2.749", "bader_charge_e": -0.15, "expansion_along_the_normal_on_the_coarser_mesh_ang": 0.05, "that_on_the_finer_mesh_estimated_from_its_remaining_stress_ang": 0.02, "starts_on_the_coarser_mesh": [{"start": "one of the search's", "ended": "as the one given"}], "structure": {"cell_ang": [[5.435, 0.0, 0.0], [2.718, 4.707, 0.0], [-2.718, -1.569, 15.585]], "atoms_ang": ["Ir 1.359 0.785 1.108", "Ir 2.718 1.569 3.346", "Ir 4.077 2.354 5.566", "Ir 5.436 3.138 7.792", "Ir 6.794 3.923 10.023", "Ir 8.145 4.702 12.221", "Ir 2.709 3.143 1.138", "Ir 4.077 3.923 3.346", "Ir 5.436 4.707 5.567", "Ir 6.794 5.492 7.792", "Ir 8.153 6.276 10.013", "Ir 9.512 7.071 12.221", "Ir 10.871 7.845 14.472", "Ir 4.077 0.775 1.138", "Ir 5.435 1.569 3.346", "Ir 6.794 2.354 5.567", "Ir 8.153 3.138 7.792", "Ir 9.512 3.923 10.013", "Ir 10.879 4.702 12.221", "Ir 12.230 5.492 14.472", "Ir 5.444 3.143 1.138", "Ir 6.794 3.923 3.336", "Ir 8.153 4.707 5.567", "Ir 9.512 5.492 7.793", "Ir 10.871 6.276 10.013", "Ir 12.230 7.061 12.251", "Ir 13.589 7.845 14.472", "Pt 9.512 5.492 14.472"]}}, "guest_on_a_face_r2SCAN": {"face": "upper", "height_over_the_host's_outermost_atom_ang": 0.12, "neighbours_ang": "6 Ir at 2.720, 3 Ir at 2.784", "bader_charge_e": -0.2, "work_function_eV": {"upper_face": 5.55, "lower_face": 5.52}, "starts_on_the_coarser_mesh": [{"start": "one of the search's", "ended": "as the one given"}], "structure": {"cell_ang": [[5.435, 0.0, 0.0], [2.718, 4.707, 0.0], [0.0, 0.0, 25.8]], "atoms_ang": ["Ir 1.359 0.784 6.307", "Ir 2.718 1.569 8.464", "Ir 4.077 2.353 10.676", "Ir 5.436 3.138 12.907", "Ir 6.795 3.922 15.141", "Ir 8.150 4.705 17.331", "Ir 2.718 3.138 6.306", "Ir 4.077 3.922 8.464", "Ir 5.436 4.707 10.678", "Ir 6.795 5.492 12.907", "Ir 8.155 6.275 15.135", "Ir 9.512 7.065 17.331", "Ir 10.873 7.844 19.507", "Ir 4.077 0.784 6.306", "Ir 5.436 1.569 8.464", "Ir 6.795 2.354 10.678", "Ir 8.154 3.138 12.907", "Ir 9.512 3.924 15.135", "Ir 10.875 4.705 17.331", "Ir 12.230 5.494 19.507", "Ir 5.436 3.138 6.306", "Ir 6.795 3.922 8.467", "Ir 8.153 4.707 10.678", "Ir 9.512 5.492 12.907", "Ir 10.870 6.275 15.135", "Ir 12.230 7.061 17.346", "Ir 13.587 7.844 19.507", "Pt 9.512 5.492 19.627"]}}, "clean_slab_r2SCAN": {"work_function_eV": 5.52, "largest_move_from_the_crystal's_sites_ang": 0.06}, "rigid_opening_with_guests_r2SCAN": {"columns": ["opening_ang", "energy_J_per_m2", "traction_GPa"], "rows": ["0 | 0.0 | 1.3", "0.25 | 0.537 | 34.7", "0.45 | 1.297 | 39.3", "0.65 | 2.054 | 35.8", "0.9 | 2.853 | 27.9", "1.4 | 3.871 | 13.9", "2.2 | 4.51 | 4.04", "apart | 4.773 | –"]}, "rigid_opening_clean_r2SCAN": {"columns": ["opening_ang", "energy_J_per_m2", "traction_GPa"], "rows": ["0 | 0.0 | 0.13", "0.25 | 0.559 | 36.9", "0.45 | 1.374 | 42.5", "0.65 | 2.193 | 38.8", "0.9 | 3.059 | 30.3", "1.4 | 4.162 | 15.0", "2.2 | 4.844 | 4.21", "apart | 5.117 | –"]}, "run_times": ["r²SCAN relaxation of the crystal, in VASP (1 atoms): 229 s on 16 vCPUs (AMD EPYC).", "a search of cuts and their faces on the learned potential PET-MAD (7 atoms): 72 s on 16 vCPUs (Intel Xeon).", "r²SCAN relaxation of a slab, in VASP (7 atoms): 129 s on 16 vCPUs (AMD EPYC).", "r²SCAN trial of moments, in VASP (7 atoms): 237 s on 16 vCPUs (Intel Xeon).", "r²SCAN relaxation of a slab, from a shake, in VASP (7 atoms): 463 s on 16 vCPUs (Intel Xeon).", "a search of faces in a wider cell on the learned potential PET-MAD (28 atoms): 228 s on 16 vCPUs (AMD EPYC).", "r²SCAN relaxation of a slab, in VASP, 2 runs (28 atoms): 318 to 819 s each on 32 vCPUs (AMD EPYC, Intel Xeon).", "r²SCAN trial of moments, in VASP, 3 runs (28 atoms): 781 to 1,360 s each on 32 vCPUs (AMD EPYC).", "r²SCAN relaxation of a slab, from a shake, in VASP (28 atoms): 2,228 s on 32 vCPUs (AMD EPYC).", "a search of a guest's sites on the learned potential PET-MAD (28 atoms): 77 s on 16 vCPUs (Intel Xeon).", "r²SCAN single point of the closed cell, in VASP, 3 runs (28 atoms): 291 to 901 s each on 32 vCPUs (AMD EPYC).", "r²SCAN single point of a slab, in VASP, 4 runs (28 atoms): 867 to 3,251 s each on 32 vCPUs (AMD EPYC, Intel Xeon).", "r²SCAN single point of a partly opened cut, in VASP, 12 runs (28 atoms): 610 to 1,535 s each on 32 vCPUs (AMD EPYC, Intel Xeon).", "PBEsol relaxation of the crystal, in VASP (1 atoms): 30 s on 16 vCPUs (AMD EPYC).", "PBEsol single point of the closed cell, in VASP, 2 runs (28 atoms): 295 to 332 s each on 32 vCPUs (AMD EPYC).", "PBEsol single point of a slab, in VASP, 4 runs (28 atoms): 320 to 401 s each on 32 vCPUs (AMD EPYC, Intel Xeon).", "PBEsol single point of a partly opened cut, in VASP, 2 runs (28 atoms): 283 to 395 s each on 32 vCPUs (AMD EPYC, Intel Xeon).", "RPBE relaxation of the crystal, in VASP (1 atoms): 33 s on 16 vCPUs (AMD EPYC).", "RPBE single point of the closed cell, in VASP, 2 runs (28 atoms): 279 to 374 s each on 32 vCPUs (AMD EPYC).", "RPBE single point of a slab, in VASP, 4 runs (28 atoms): 313 to 719 s each on 32 vCPUs (AMD EPYC, Intel Xeon).", "RPBE single point of a partly opened cut, in VASP, 2 runs (28 atoms): 412 to 582 s each on 32 vCPUs (AMD EPYC, Intel Xeon).", "r²SCAN+rVV10 single point of the closed cell, in VASP, 2 runs (28 atoms): 389 to 555 s each on 32 vCPUs (AMD EPYC, Intel Xeon).", "r²SCAN+rVV10 single point of a slab, in VASP, 4 runs (28 atoms): 913 to 1,221 s each on 32 vCPUs (AMD EPYC, Intel Xeon).", "r²SCAN+rVV10 single point of a partly opened cut, in VASP, 2 runs (28 atoms): 772 to 936 s each on 32 vCPUs (AMD EPYC, Intel Xeon).", "r²SCAN relaxation of the crystal with its guest, in VASP (28 atoms): 1,022 s on 32 vCPUs (Intel Xeon)."]}